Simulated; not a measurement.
{"formula": "FrAsBrF3", "space_group": "C2/m", "property": "Bader charges", "method": {"name": "r²SCAN, with Bader's analysis of the density", "program": "our DFT code", "known_error": "In our tests on over 100 crystals, our DFT code's and VASP's mean charges of an element differed by 0.01 e in the median, and by about 0.3 e at most, in perchlorates, where our DFT code's match a calculation with all the electrons."}, "notes": ["A Bader charge is not an oxidation state: in a salt it's usually smaller, and in an alloy it also counts how the atoms share the space.", "Our own script averages the atoms' charges, and gives any maximum of the density on a bond between two like atoms of a non-metal or metalloid to those atoms.", "The values leave out spin–orbit coupling.", "The remaining notes are on the crystal's structure and ground state.", "Nearly all the compounds of Fr from which the hull is built are copies of like elements' compounds, so a missing competing phase is likelier than usual.", "The gap of a halide in r²SCAN is typically 25 to 35% too narrow, by our tests."], "structure": {"cell": {"a": 14.919, "b": 5.255, "c": 8.776, "beta": 120.56}, "sites": [["Fr", "4i", 0.0725, 0, 0.3274], ["As", "4i", 0.2993, 0, 0.8948], ["Br", "4i", 0.3486, 0, 0.2856], ["F", "4i", 0.2986, 0, 0.6901], ["F", "8j", 0.1047, 0.2619, 0.0234]], "relaxed_in": "r²SCAN", "starting_structure": "a guess, made by putting other elements into another crystal's structure, with its cell estimated from like compounds, by learned potentials and a fit to DFT's volumes"}, "values": {"mean_charges_e": {"Fr": 0.93, "As": 1.95, "Br": -0.71, "F": -0.73}, "mean_basin_volumes_Å3": {"Fr": 42.8, "As": 15.8, "Br": 41.5, "F": 15.6}}, "ground_state": {"method": "r²SCAN", "program": "our DFT code", "energy_above_hull_meV_per_atom": 0, "magnetic_order": "none"}, "notes_on_the_results": {"notes": ["The remaining notes are on the crystal's structure and ground state.", "The crystal's relaxation began in space group P-1 with 12 atoms in the primitive cell, and ended within 0.03 Å of the higher symmetry of space group C2/m."]}, "run_times": {"this_property": ["Our DFT code, r²SCAN single point with Bader charges (12 atoms, 160 k-points): 44 s on 16 vCPUs (Intel Xeon)."]}}